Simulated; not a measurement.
{"material": "P-4m2 HgCdTe₂(100) [zincblende (110)] on Ibam Ba₂ZnAs₂(010)", "family": "junctions of semiconductors and insulators", "design": {"substrate": "Ba2ZnAs2", "film": "HgCdTe2", "fit": 1}, "method": "One abrupt interface between two stoichiometric slabs in vacuum, at 0 K, with the film strained to the substrate. Indices are on the axes of each space group's standard setting. Each crystal was relaxed beforehand in r²SCAN+rVV10 in VASP. The learned potential PET-MAD ranked its faces and endings, and with D3 chose the arrangement, and but for magnetic metals and some other magnets set the film's thinning and inner displacements and each slab's far face, which DFT holds as they are. r²SCAN+rVV10 in our DFT code (PAW, 480 eV, dipole correction) relaxed up to 6 Å on each side of the interface, and the same atoms of each slab alone, for up to three pairs of endings. The values are those of the pair with the highest work of separation less the cost of its two cuts, which is the potential's less what the bare slabs gain in DFT. Band edges are those of the unstrained bulk crystals in HSE06, plus any spin–orbit shift from r²SCAN in VASP, lined up by the atoms' potentials in each slab's middle, and followed to the interface along any field there.", "check_against_measurements": {"summary": "The valence offsets were compared with published measurements on 103 pairs, whatever face was measured, and the conduction offsets on 40, many of them derived from measured gaps. They were 0.91 and 0.93 eV off (root mean square). Half of the valence offsets were within 0.38 eV, but 19 missed by over 1 eV, and the worst by 3.9 eV. Sorted afterwards, those with a face that is said to be made neutral by a partly filled plane, or with a warning of a field, did no better than predicting no change, and those with a gap of over 6 eV were about 1.2 eV off. The work and the dipole are unchecked. About a fifth of the library was added after this comparison: most of its magnets, ordered alloys and semimetals, every crystal of over 24 atoms, and those with Pr, Nd or a noble gas.", "properties": {"valence offset": {"bar": "missed, with a mean error in a change of 0.92 eV, against a bar of 0.35 and 1.76 for predicting no change", "least_change_taken_as_resolved": "0.95 eV"}, "conduction offset": {"bar": "missed, with a mean error in a change of 0.70 eV, against a bar of 0.35 and 1.42 for predicting no change", "least_change_taken_as_resolved": "0.95 eV"}}}, "known_limit": "Our DFT code often warns that a k-mesh, which is shifted off Γ, lacks the crystal's symmetry. For 107 bulk crystals with that warning, the HSE06 gaps were within 0.1 eV of VASP's. Its effect on the slabs is untested.", "warnings": ["Spin–orbit coupling may close or invert HgCdTe₂'s gap, which these edges don't allow for, so they may be out by a few tenths of an eV.", "Under this face, HgCdTe₂'s ordered cell has planes with unlike shares of Hg and Cd, where a random alloy's are alike. So its bare levels and the values belong to this ordering and ending, and needn't be the alloy's.", "HgCdTe₂ is a small ordered cell, which stands for a crystal whose mixed atoms are usually disordered. Its gap and band edges may differ from a random one's by a few tenths of an eV.", "Nothing tests how far the two crystals would react in time, or whether this interface could be grown. Other faces, endings or oxygen contents can give very different values."], "caution": "Some of these results are doubtful; see the notes after them.", "substrate": {"formula": "Ba2ZnAs2", "space_group": "Ibam", "lattice_lengths_A": [6.881, 13.437, 6.543], "face": "(010)", "cells_in_the_ending": 1, "outer_planes_before_relaxing": "Ba₂, As₂ at 0.4 Å, Zn₂ at 1.9 Å", "on_the_relaxed_bare_face": "each element's outermost atom lies at a depth of 0.0 Å for Ba, 0.4 Å for As and 1.9 Å for Zn", "hse06_gap_eV": 1.12, "r2scan_rvv10_gap_without_spin_orbit_coupling_eV": 0.87, "spin_orbit_coupling_included": true, "bare_ionisation_energy_eV": 2.94, "bare_electron_affinity_eV": 1.82}, "film": {"formula": "HgCdTe2", "space_group": "P-4m2", "lattice_lengths_A": [4.609, 4.609, 6.555], "face": "(100)", "cells_in_the_ending": 1, "outer_planes_before_relaxing": "CdTe, HgTe at 2.3 Å", "on_the_relaxed_bare_face": "each element's outermost atom lies at a depth of 0.0 Å for Te, 0.8 Å for Cd and 2.4 Å for Hg", "note": "The lattice lengths are the unstrained crystal's, and the bare levels the strained film's.", "hse06_gap_eV": 0.43, "r2scan_rvv10_gap_without_spin_orbit_coupling_eV": 0.29, "spin_orbit_coupling_included": true, "bare_ionisation_energy_eV": 5.09, "bare_electron_affinity_eV": 4.66}, "fit": "3 cells of HgCdTe₂(100) on 2 of Ba₂ZnAs₂(010), with [001] along [001], in 90.0 Å² and 140 atoms; the film is strained by −0.2% and −0.5% in the plane and +0.4% along its normal", "values": {"valence_offset_eV": -0.42, "conduction_offset_eV": -1.1, "work_of_separation_J_per_m2": 0.48, "shortest_distance_across_A": 2.76, "interface_dipole_eV": 1.74, "alignment": "staggered (type II), with the lower conduction edge in HgCdTe₂ and the higher valence edge in Ba₂ZnAs₂"}, "standard_errors": {"work_of_separation_J_per_m2": 0.01, "valence_offset_eV": 0.24, "conduction_offset_eV": 0.24, "interface_dipole_eV": 0.21, "shortest_distance_across_A": 0.05}, "definitions": {"valence_offset_eV": "The film's valence edge less the substrate's.", "conduction_offset_eV": "The film's conduction edge less the substrate's.", "work_of_separation_J_per_m2": "The energy to part the interface into two relaxed slabs, with the film still strained.", "shortest_distance_across_A": "The shortest distance between an atom of the substrate and one of the film.", "interface_dipole_eV": "How far joining raises the film's levels against the substrate's, from where a common vacuum level puts them.", "standard_errors": "Rough allowances for tied endings, a field in a slab, charge in r²SCAN's bands or a semimetal's gap on the k-mesh. They aren't statistical, and leave out the method's own error."}, "search": ["the learned potential PET-MAD, with D3's dispersion, relaxed 32 placings of 2 pairs of endings, and has a work of separation of 0.51 J/m² for this one", "Ba₂ZnAs₂ ends, before relaxing and in one cell of its face, in Ba₂, As₂ at 0.4 Å, Zn₂ at 1.9 Å", "HgCdTe₂ ends, before relaxing and in one cell of its face, in CdTe, HgTe at 2.3 Å", "HgCdTe₂'s indices are on its ordered cell's axes, and its (100) is the (110) face of its parent zincblende"], "other_endings": ["in the same DFT with HgCdTe₂ ending in HgTe, CdTe at 2.3 Å, which ranks 0.02 J/m² behind: valence offset −0.68 eV, conduction offset −1.37 eV, dipole +1.59 eV and work of separation 0.47 J/m², with a bare ionisation energy of 5.21 eV for HgCdTe₂ and Hg–As nearest across (its joined cell's furthest atom, of Hg, moved 0.98 Å; less sure, for charge in r²SCAN's own bands)", "another pair of endings ties with the first, in this ranking or in the potential's alone, so its values could have come first"], "bonding": "shortest distance across 2.76 Å (Cd–As, the film's atom first); contacts within 1.17 times their covalent radii and 0.7 Å of both atoms' shortest: Cd–As 2.2 per nm² at 2.76–2.80 Å, Te–Ba 6.7 per nm² at 3.36–3.97 Å, Cd–Ba 1.1 per nm² at 3.78 Å", "structure": {"cell_A": [[6.543, 0.0, 0.0], [0.0, 13.761, 0.0], [0.0, 0.0, 61.44]], "symbols": "Ba Ba As As Zn Zn As As Ba Ba Ba Ba As As Zn Zn As As Ba Ba Ba Ba As As Zn Zn As As Ba Ba Ba Ba As As Zn Zn As As Ba Ba Ba Ba As As Zn Zn As As Ba Ba Ba Ba As As Zn Zn As As Ba Ba Ba Ba As As Zn Zn As As Ba Ba Ba Ba As As Zn Zn As As Ba Ba Hg Te Cd Te Hg Te Cd Te Hg Te Cd Te Hg Te Cd Te Hg Te Cd Te Hg Te Cd Te Hg Te Cd Te Hg Te Cd Te Hg Te Cd Te Hg Te Cd Te Hg Te Cd Te Hg Te Cd Te Hg Te Cd Te Hg Te Cd Te Hg Te Cd Te", "substrate_atoms": 80, "positions_from_the_learned_potential_A": [[6.54, 5.43, 6.94], [3.27, 1.46, 6.94], [3.27, 4.83, 7.39], [6.54, 2.06, 7.39], [1.64, 3.45, 8.83], [4.91, 3.45, 8.83], [3.27, 2.05, 10.22], [6.54, 4.84, 10.22], [6.54, 1.34, 10.68], [3.27, 5.55, 10.68], [3.27, 2.1, 13.62], [0.0, 4.78, 13.62], [6.54, 1.39, 14.04], [3.27, 5.5, 14.04], [4.91, 6.88, 15.49], [1.64, 6.88, 15.49], [0.0, 5.5, 16.94], [3.27, 1.39, 16.94], [3.27, 4.78, 17.36], [6.54, 2.1, 17.36], [0.0, 5.54, 20.34], [3.27, 1.34, 20.34], [3.27, 4.83, 20.76], [6.54, 2.06, 20.76], [1.64, 3.44, 22.21], [4.91, 3.44, 22.21], [3.27, 2.06, 23.65], [0.0, 4.83, 23.65], [6.54, 1.34, 24.08], [3.27, 5.54, 24.08], [3.25, 2.12, 27.02], [6.53, 4.75, 27.08], [0.0, 1.35, 27.56], [3.29, 5.45, 27.46], [4.82, 0.08, 28.95], [1.73, 0.05, 28.99], [0.04, 5.66, 30.35], [3.25, 1.49, 30.29], [3.22, 4.94, 30.83], [6.46, 1.97, 31.04], [6.54, 12.31, 6.94], [3.27, 8.34, 6.94], [3.27, 11.71, 7.39], [6.54, 8.94, 7.39], [1.64, 10.33, 8.83], [4.91, 10.33, 8.83], [3.27, 8.93, 10.22], [6.54, 11.72, 10.22], [6.54, 8.22, 10.68], [3.27, 12.43, 10.68], [3.27, 8.98, 13.62], [0.0, 11.66, 13.62], [6.54, 8.27, 14.04], [3.27, 12.38, 14.04], [4.91, 13.76, 15.49], [1.64, 13.76, 15.49], [0.0, 12.38, 16.94], [3.27, 8.27, 16.94], [3.27, 11.66, 17.36], [6.54, 8.98, 17.36], [0.0, 12.42, 20.34], [3.27, 8.22, 20.34], [3.27, 11.71, 20.76], [6.54, 8.94, 20.76], [1.64, 10.32, 22.21], [4.91, 10.32, 22.21], [3.27, 8.94, 23.65], [0.0, 11.71, 23.65], [6.54, 8.22, 24.08], [3.27, 12.42, 24.08], [3.29, 9.09, 26.97], [0.02, 11.74, 27.07], [6.51, 8.23, 27.33], [3.31, 12.38, 27.53], [4.85, 6.96, 28.84], [1.69, 6.94, 28.76], [0.12, 12.36, 30.41], [3.23, 8.31, 30.16], [3.38, 11.73, 31.07], [0.08, 9.07, 30.49], [2.95, 13.76, 53.7], [1.61, 2.28, 54.5], [0.21, 2.28, 52.05], [5.09, 13.74, 51.95], [3.4, 13.74, 49.67], [1.74, 2.27, 49.66], [0.13, 2.24, 47.35], [5.04, 13.71, 47.35], [3.4, 13.74, 45.04], [1.74, 2.27, 45.03], [0.13, 2.24, 42.72], [5.04, 13.71, 42.73], [3.4, 13.74, 40.41], [1.74, 2.27, 40.41], [0.13, 2.24, 38.1], [5.04, 13.71, 38.1], [3.23, 13.4, 36.04], [1.95, 2.23, 35.96], [6.1, 2.06, 34.76], [4.72, 13.75, 33.62], [2.95, 4.58, 53.7], [1.61, 6.87, 54.5], [0.21, 6.86, 52.05], [5.09, 4.57, 51.95], [3.4, 4.57, 49.67], [1.74, 6.86, 49.66], [0.13, 6.83, 47.35], [5.04, 4.53, 47.35], [3.4, 4.57, 45.04], [1.74, 6.86, 45.03], [0.13, 6.83, 42.72], [5.04, 4.53, 42.73], [3.4, 4.57, 40.41], [1.74, 6.86, 40.41], [0.13, 6.83, 38.1], [5.04, 4.53, 38.1], [3.24, 4.85, 35.99], [1.52, 6.91, 35.51], [6.42, 6.57, 32.99], [4.9, 4.3, 33.7], [2.95, 9.17, 53.7], [1.61, 11.46, 54.5], [0.21, 11.45, 52.05], [5.09, 9.16, 51.95], [3.4, 9.16, 49.67], [1.74, 11.45, 49.66], [0.13, 11.41, 47.35], [5.04, 9.12, 47.35], [3.4, 9.16, 45.04], [1.74, 11.45, 45.03], [0.13, 11.41, 42.72], [5.04, 9.12, 42.73], [3.4, 9.16, 40.41], [1.74, 11.45, 40.41], [0.13, 11.41, 38.1], [5.04, 9.12, 38.1], [3.42, 9.04, 35.77], [1.58, 11.27, 35.59], [0.05, 11.72, 33.18], [5.14, 9.2, 33.47]], "relaxed_positions_A": [[6.54, 5.43, 6.94], [3.27, 1.46, 6.94], [3.27, 4.83, 7.39], [6.54, 2.06, 7.39], [1.64, 3.45, 8.83], [4.91, 3.45, 8.83], [3.27, 2.05, 10.22], [6.54, 4.84, 10.22], [6.54, 1.34, 10.68], [3.27, 5.55, 10.68], [3.27, 2.1, 13.62], [0.0, 4.78, 13.62], [6.54, 1.39, 14.04], [3.27, 5.5, 14.04], [4.91, 6.88, 15.49], [1.64, 6.88, 15.49], [0.0, 5.5, 16.94], [3.27, 1.39, 16.94], [3.27, 4.78, 17.36], [6.54, 2.1, 17.36], [0.0, 5.54, 20.34], [3.27, 1.34, 20.34], [3.27, 4.83, 20.76], [6.54, 2.06, 20.76], [1.64, 3.44, 22.21], [4.91, 3.44, 22.21], [3.27, 2.06, 23.65], [0.0, 4.83, 23.65], [6.54, 1.34, 24.08], [3.27, 5.54, 24.08], [3.26, 2.13, 27.04], [6.53, 4.78, 27.08], [0.0, 1.36, 27.57], [3.29, 5.45, 27.48], [4.83, 0.08, 28.96], [1.72, 0.05, 28.99], [0.04, 5.62, 30.39], [3.24, 1.5, 30.31], [3.22, 4.93, 30.83], [6.47, 1.99, 31.01], [6.54, 12.31, 6.94], [3.27, 8.34, 6.94], [3.27, 11.71, 7.39], [6.54, 8.94, 7.39], [1.64, 10.33, 8.83], [4.91, 10.33, 8.83], [3.27, 8.93, 10.22], [6.54, 11.72, 10.22], [6.54, 8.22, 10.68], [3.27, 12.43, 10.68], [3.27, 8.98, 13.62], [0.0, 11.66, 13.62], [6.54, 8.27, 14.04], [3.27, 12.38, 14.04], [4.91, 13.76, 15.49], [1.64, 13.76, 15.49], [0.0, 12.38, 16.94], [3.27, 8.27, 16.94], [3.27, 11.66, 17.36], [6.54, 8.98, 17.36], [0.0, 12.42, 20.34], [3.27, 8.22, 20.34], [3.27, 11.71, 20.76], [6.54, 8.94, 20.76], [1.64, 10.32, 22.21], [4.91, 10.32, 22.21], [3.27, 8.94, 23.65], [0.0, 11.71, 23.65], [6.54, 8.22, 24.08], [3.27, 12.42, 24.08], [3.29, 9.06, 26.99], [0.02, 11.74, 27.07], [6.53, 8.24, 27.35], [3.31, 12.36, 27.56], [4.86, 6.95, 28.85], [1.68, 6.94, 28.79], [0.12, 12.35, 30.43], [3.23, 8.31, 30.19], [3.37, 11.71, 31.02], [0.08, 9.06, 30.5], [2.94, 13.75, 53.72], [1.61, 2.28, 54.53], [0.21, 2.27, 52.08], [5.09, 13.74, 51.97], [3.39, 13.74, 49.69], [1.74, 2.26, 49.68], [0.12, 2.23, 47.37], [5.03, 13.7, 47.37], [3.39, 13.74, 45.06], [1.74, 2.26, 45.06], [0.12, 2.23, 42.75], [5.03, 13.7, 42.75], [3.39, 13.74, 40.44], [1.74, 2.26, 40.43], [0.12, 2.23, 38.12], [5.03, 13.7, 38.12], [3.24, 13.39, 36.0], [1.95, 2.22, 36.01], [6.11, 2.05, 34.77], [4.72, 13.75, 33.63], [2.94, 4.57, 53.72], [1.61, 6.86, 54.53], [0.21, 6.86, 52.08], [5.09, 4.56, 51.97], [3.39, 4.56, 49.69], [1.74, 6.85, 49.68], [0.12, 6.82, 47.37], [5.03, 4.53, 47.37], [3.39, 4.56, 45.06], [1.74, 6.85, 45.06], [0.12, 6.82, 42.75], [5.03, 4.53, 42.75], [3.39, 4.56, 40.44], [1.74, 6.85, 40.43], [0.12, 6.82, 38.12], [5.03, 4.53, 38.12], [3.24, 4.85, 35.97], [1.51, 6.92, 35.56], [6.42, 6.57, 32.97], [4.91, 4.3, 33.73], [2.94, 9.16, 53.72], [1.61, 11.45, 54.53], [0.21, 11.44, 52.08], [5.09, 9.15, 51.97], [3.39, 9.15, 49.69], [1.74, 11.44, 49.68], [0.12, 11.41, 47.37], [5.03, 9.11, 47.37], [3.39, 9.15, 45.06], [1.74, 11.44, 45.06], [0.12, 11.41, 42.75], [5.03, 9.11, 42.75], [3.39, 9.15, 40.44], [1.74, 11.44, 40.43], [0.12, 11.41, 38.12], [5.03, 9.11, 38.12], [3.42, 9.04, 35.76], [1.57, 11.27, 35.63], [0.04, 11.72, 33.16], [5.14, 9.18, 33.51]], "largest_force_eV_per_A": 0.033}, "notes_on_the_results": {"warnings": ["In r²SCAN's narrower gaps the two crystals' bands overlap, so charge that passes between them may make the offsets too small.", "The joined cell has rearranged, moving an atom of Cd in HgCdTe₂ by 1.4 Å, and another search could end elsewhere."]}, "run_times": ["structure search with the learned potential PET-MAD and D3 (140 atoms): 172 s on 16 vCPUs (AMD EPYC).", "r²SCAN+rVV10 potentials and edges of a bulk crystal in our DFT code, 2 runs (4 to 10 atoms): 4 to 11 s each on 16 vCPUs (AMD EPYC).", "HSE06 band edges of a bulk crystal in our DFT code, 2 runs (4 to 10 atoms): 8 to 13 s each on 16 vCPUs (AMD EPYC).", "r²SCAN+rVV10 relaxation of a slab in our DFT code, 5 runs (60 to 140 atoms): 123 to 1,091 s each on 16 vCPUs (AMD EPYC, Intel Xeon).", "r²SCAN+rVV10 single point of a slab in our DFT code, 5 runs (60 to 140 atoms): 45 to 392 s each on 16 vCPUs (AMD EPYC, Intel Xeon)."]}